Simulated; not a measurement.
{"material": "Pm-3m Sr₃SnO(100) on P4₂/nmc HfO₂(001)", "family": "metals on semiconductors and insulators", "design": {"substrate": "HfO2 P4_2/nmc", "film": "Sr3SnO", "fit": 1}, "method": "One abrupt interface between two stoichiometric slabs in vacuum, at 0 K, with the film strained to the substrate. Indices are on the axes of each space group's standard setting. Each crystal was relaxed beforehand in r²SCAN+rVV10 in VASP. The learned potential PET-MAD ranked its faces and endings, and with D3 chose the arrangement, and but for magnetic metals and some other magnets set the film's thinning and inner displacements and each slab's far face, which DFT holds as they are. r²SCAN+rVV10 in our DFT code (PAW, 480 eV, dipole correction) relaxed up to 6 Å on each side of the interface, and the same atoms of each slab alone, for up to three pairs of endings. The values are those of the pair with the highest work of separation less the cost of its two cuts, which is the potential's less what the bare slabs gain in DFT. Band edges are those of the unstrained bulk crystals in HSE06, plus any spin–orbit shift from r²SCAN in VASP, lined up by the atoms' potentials in each slab's middle, and followed to the interface along any field there.", "check_against_measurements": {"summary": "The barriers were compared with published measurements on 249 pairs, whatever face was measured and with a pair's two barriers related by its measured gap, and were 0.45 eV off for electrons and 0.53 for holes (root mean square), with the largest misses on wide gaps. Their differences between two substrates under one metal beat predicting none, though for electrons only narrowly without the gaps of over 5 eV, but those between two metals on one substrate didn't: they were 0.44 eV off against 0.38, though 70% of those measured at 0.2 eV or more had the right sign. The works were compared with those of 62 pairs, mostly from liquid drops on ceramics or glass and then raised by 28% (the median by which the solid metals' calculated surface energies exceed their liquids' measured surface tensions), and were 0.76 J/m² too high on average, most of all on nitrides, SiC and diamond, and their differences were worse than predicting none (1.04 against 0.54 J/m²). The dipole is unchecked. Where two metals' barriers were calculated to differ by 0.65 eV or more, the measured difference was typically a third of that, so a ranking of metals is the calculation's, and may not hold in real contacts. The 25 electron barriers that were calculated at 0.6 eV or less, with 1.5 eV or more for holes, were 0.5 eV too low on average. About a fifth of the library was added after this comparison: most of its magnets, ordered alloys and semimetals, every crystal of over 24 atoms, and those with Pr, Nd or a noble gas. Eleven electron barriers with those metals, seven of them Cr's, were then 0.77 eV off, or 0.43 without Cr on BN, which was 2.2 eV too low. Three more were stopped unfinished.", "properties": {"electron barrier": {"bar": "missed, with an error in a change of substrate of 0.63 eV, against a bar of 0.40 and 1.31 for predicting no change", "least_change_taken_as_resolved": "0.65 eV"}, "hole barrier": {"bar": "missed, with an error in a change of substrate of 0.80 eV, against a bar of 0.40 and 1.71 for predicting no change", "least_change_taken_as_resolved": "0.8 eV"}}, "failed": {"a barrier's change between two metals on one substrate": "an error of 0.44 eV, against a bar of 0.40 and 0.38 for predicting no change", "work of separation": "an error in a change of 1.04 J/m², against a bar of 0.45 and 0.54 for predicting no change"}}, "known_limit": "Against measurements of liquid metals on crystals with a gap, this method's works of separation did worse than predicting no change. They are those of ideal, clean faces, and can be many times the measured ones, above all on diamond, SiC and nitrides.", "warnings": ["Nothing tests how far the two crystals would react in time, or whether this interface could be grown. Other faces, endings or oxygen contents can give very different values."], "caution": "Some of these results are doubtful; see the notes after them.", "substrate": {"formula": "HfO2", "space_group": "P4_2/nmc", "lattice_lengths_A": [3.564, 3.564, 5.152], "face": "(001)", "cells_in_the_ending": 1, "outer_planes_before_relaxing": "O, Hf at 1.0 Å, O at 2.1 Å, O at 2.6 Å", "on_the_relaxed_bare_face": "each element's outermost atom lies at a depth of 0.0 Å for O and 0.9 Å for Hf", "hse06_gap_eV": 6.3, "r2scan_rvv10_gap_without_spin_orbit_coupling_eV": 5.16, "spin_orbit_coupling_included": true, "bare_ionisation_energy_eV": 9.08, "bare_electron_affinity_eV": 2.77}, "film": {"formula": "Sr3SnO", "space_group": "Pm-3m", "lattice_lengths_A": [5.131, 5.131, 5.131], "face": "(100)", "cells_in_the_ending": 1, "outer_planes_before_relaxing": "Sr₂O, SrSn at 2.6 Å", "on_the_relaxed_bare_face": "each element's outermost atom lies at a depth of 0.0 Å for Sr, 0.2 Å for O and 2.6 Å for Sn", "note": "The lattice lengths are the unstrained crystal's, and the bare levels the strained film's.", "bare_work_function_eV": 2.99}, "fit": "1 cell of Sr₃SnO(100) on 2 of HfO₂(001), with [001] along [110], in 25.4 Å² and 57 atoms; the film is strained by −1.8% and −1.8% in the plane and +1.3% along its normal", "values": {"electron_barrier_eV": 1.47, "hole_barrier_eV": 4.83, "work_of_separation_J_per_m2": 1.8, "shortest_distance_across_A": 2.31, "interface_dipole_eV": -1.25}, "standard_errors": {}, "definitions": {"electron_barrier_eV": "The substrate's conduction edge less the Fermi level.", "hole_barrier_eV": "The Fermi level less the substrate's valence edge.", "work_of_separation_J_per_m2": "The energy to part the interface into two relaxed slabs, with the film still strained.", "shortest_distance_across_A": "The shortest distance between an atom of the substrate and one of the film.", "interface_dipole_eV": "How far joining raises the film's levels against the substrate's, from where a common vacuum level puts them."}, "search": ["the learned potential PET-MAD, with D3's dispersion, relaxed 32 placings of 2 pairs of endings, and has a work of separation of 1.98 J/m² for this one", "HfO₂ ends, before relaxing and in one cell of its face, in O, Hf at 1.0 Å, O at 2.1 Å, O at 2.6 Å", "Sr₃SnO ends, before relaxing and in one cell of its face, in Sr₂O, SrSn at 2.6 Å"], "other_endings": ["in the same DFT with Sr₃SnO ending in SrSn, Sr₂O at 2.6 Å, which ranks 0.72 J/m² behind: electron barrier 2.09 eV, hole barrier 4.21 eV, dipole −1.49 eV and work of separation 1.07 J/m², with a bare work function of 3.38 eV for Sr₃SnO and Sr–O nearest across (its joined cell's furthest atom, of Hf, moved 0.81 Å)"], "bonding": "shortest distance across 2.31 Å (O–Hf, the film's atom first); contacts within 1.17 times their covalent radii and 0.7 Å of both atoms' shortest: O–Hf 3.9 per nm² at 2.31 Å, Sr–O 15.7 per nm² at 2.46–2.57 Å", "structure": {"cell_A": [[3.564, 3.564, 0.0], [-3.564, 3.564, 0.0], [0.0, 0.0, 46.08]], "symbols": "O Hf O O Hf O O Hf O O Hf O O Hf O O Hf O O Hf O O Hf O O Hf O O Hf O O Hf O O Hf O O Hf O O Hf O Sr Sn Sr Sr O Sr Sn Sr Sr O Sr Sn Sr Sr O", "substrate_atoms": 42, "positions_from_the_learned_potential_A": [[-1.81, 3.57, 6.71], [1.76, 1.79, 7.65], [-0.02, 1.79, 8.58], [-1.8, 3.57, 9.32], [3.54, 3.56, 10.29], [-0.0, 1.78, 11.29], [-1.78, 3.56, 11.89], [1.78, 1.78, 12.9], [0.0, 1.78, 13.94], [-1.78, 3.56, 14.44], [0.0, 0.0, 15.48], [0.0, 1.78, 16.51], [-1.78, 3.56, 17.01], [1.78, 1.78, 18.05], [-0.01, 1.85, 19.13], [-1.79, 3.7, 19.71], [-0.01, 0.05, 20.63], [-0.56, 1.81, 21.6], [-2.21, 3.78, 22.56], [1.47, 1.81, 23.71], [-0.55, 1.81, 24.37], [1.76, 3.57, 6.71], [1.76, 5.35, 7.65], [-0.02, 5.36, 8.58], [1.76, 3.57, 9.32], [-0.02, 3.56, 10.29], [-0.0, 5.35, 11.29], [1.78, 3.56, 11.89], [-1.78, 1.78, 12.9], [-0.0, 5.35, 13.94], [1.78, 3.56, 14.44], [0.0, 3.56, 15.48], [-0.0, 5.35, 16.51], [1.78, 3.56, 17.01], [-1.78, 1.78, 18.05], [0.02, 5.44, 19.11], [1.76, 3.6, 19.7], [-0.01, 3.56, 20.64], [-0.1, 5.38, 21.63], [1.36, 3.41, 22.56], [1.48, 5.38, 23.06], [-0.1, 5.37, 24.36], [1.46, 1.82, 39.37], [1.46, 5.38, 39.0], [-0.32, 3.6, 36.55], [3.25, 3.6, 36.55], [1.46, 1.81, 36.55], [1.46, 1.82, 33.9], [1.46, 5.38, 33.9], [-0.32, 3.6, 31.3], [3.25, 3.6, 31.3], [1.46, 1.82, 31.3], [1.46, 1.82, 28.77], [1.47, 5.38, 28.6], [-0.32, 3.6, 26.18], [3.25, 3.59, 26.18], [1.46, 1.82, 25.95]], "relaxed_positions_A": [[-1.81, 3.57, 6.71], [1.76, 1.79, 7.65], [-0.02, 1.79, 8.58], [-1.8, 3.57, 9.32], [3.54, 3.56, 10.29], [-0.0, 1.78, 11.29], [-1.78, 3.56, 11.89], [1.78, 1.78, 12.9], [0.0, 1.78, 13.94], [-1.78, 3.56, 14.44], [0.0, 0.0, 15.48], [0.0, 1.78, 16.51], [-1.78, 3.56, 17.01], [1.78, 1.78, 18.05], [-0.01, 1.7, 19.09], [-1.67, 3.68, 19.63], [0.04, 0.01, 20.53], [-0.56, 1.65, 21.62], [-2.02, 3.74, 22.3], [1.41, 1.63, 23.72], [-0.56, 1.55, 24.35], [1.76, 3.57, 6.71], [1.76, 5.35, 7.65], [-0.02, 5.36, 8.58], [1.76, 3.57, 9.32], [-0.02, 3.56, 10.29], [-0.0, 5.35, 11.29], [1.78, 3.56, 11.89], [-1.78, 1.78, 12.9], [0.0, 5.35, 13.94], [1.78, 3.56, 14.44], [0.0, 3.56, 15.48], [0.0, 5.35, 16.51], [1.78, 3.56, 17.01], [-1.78, 1.78, 18.05], [0.01, 5.63, 18.98], [1.65, 3.57, 19.74], [-0.05, 3.46, 20.83], [-0.03, 5.37, 21.55], [1.23, 3.34, 22.68], [1.44, 5.38, 23.1], [-0.19, 5.22, 24.31], [1.43, 1.75, 39.29], [1.42, 5.31, 38.91], [-0.36, 3.53, 36.47], [3.21, 3.53, 36.47], [1.43, 1.75, 36.47], [1.43, 1.75, 33.82], [1.43, 5.31, 33.82], [-0.36, 3.53, 31.22], [3.21, 3.53, 31.22], [1.43, 1.75, 31.22], [1.42, 1.75, 28.65], [1.43, 5.29, 28.61], [-0.4, 3.44, 26.08], [3.26, 3.43, 26.12], [1.42, 1.78, 26.01]], "largest_force_eV_per_A": 0.045}, "notes_on_the_results": {"warnings": ["Sr₃SnO has few states at its Fermi level, which its faces, strain or doping can therefore move, and it's calculated without spin–orbit coupling."]}, "run_times": ["structure search with the learned potential PET-MAD and D3 (57 atoms): 167 s on 16 vCPUs (AMD EPYC).", "r²SCAN+rVV10 potentials and edges of a bulk crystal in our DFT code (6 atoms): 4 s on 16 vCPUs (AMD EPYC).", "HSE06 band edges of a bulk crystal in our DFT code (6 atoms): 7 s on 16 vCPUs (AMD EPYC).", "r²SCAN+rVV10 relaxation of a slab in our DFT code, 3 runs (42 to 57 atoms): 56 to 340 s each on 16 vCPUs (AMD EPYC).", "r²SCAN+rVV10 single point of a slab in our DFT code, 3 runs (42 to 57 atoms): 88 to 811 s each on 16 vCPUs (AMD EPYC, Intel Xeon).", "r²SCAN+rVV10 relaxation of a slab in our DFT code, 2 runs (15 atoms): 35 to 69 s each on 16 vCPUs (AMD EPYC).", "r²SCAN+rVV10 single point of a slab in our DFT code, 2 runs (15 atoms): 64 to 84 s each on 16 vCPUs (AMD EPYC)."]}